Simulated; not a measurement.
{"formula": "LaIrCu4", "space_group": "Cmmm", "property": "plasma frequency and Fermi velocity", "method": {"name": "r²SCAN", "program": "The DFT code and BoltzTraP2 26.3.1", "known_error": "In our tests on 28 metals, its plasma frequencies missed the measured ones by 13% in the median and were mostly too high, most of all in the magnets Fe and FeSn, at 1.7 and 2.6 times the measured."}, "notes": ["BoltzTraP2 interpolated the bands from 348 irreducible k-points. The sums over the Fermi surface are at 300 K, without spin–orbit coupling. The plasma frequency is Drude's, unscreened. All electrons are taken to have one mean free path λ, which isn't calculated. Correlations that make electrons heavier are left out."], "values": {"plasma_frequency_eV": 4.21, "rms_fermi_velocity_1e5_m_per_s": 6.04, "resistivity_times_mean_free_path_1e-16_ohm_m2": 17.7, "lowest_plasma_frequency_eV": 2.98, "highest_plasma_frequency_eV": 5.35, "resistivity_times_mean_free_path_along_best_axis_1e-16_ohm_m2": 11.2, "resistivity_times_mean_free_path_along_worst_axis_1e-16_ohm_m2": 32.3}, "structure": {"cell": {"a": 4.961, "b": 9.375, "c": 4.034}, "sites": [["La", "2a", 0, 0, 0], ["Ir", "2c", 0.5, 0, 0.5], ["Cu", "4f", 0.25, 0.25, 0.5], ["Cu", "4i", 0, 0.3258, 0]], "relaxed_in": "r²SCAN", "starting_structure": "a guess, made by putting other elements into another crystal's structure, and relaxing or resizing it with learned potentials"}, "ground_state": {"method": "r²SCAN", "program": "dft", "energy_above_hull_meV_per_atom": 0, "magnetic_order": "none"}, "notes_on_the_results": {"notes": ["The plasma frequency is 5.35 eV along c, 3.95 along a and 2.98 along b, with a root mean square of 4.21. On their own k-mesh, these sums have 0.29 states per eV and atom at the Fermi level.", "The resistivity times λ is 11.2 × 10⁻¹⁶ Ω m² along c, 20.5 along a and 32.3 along b, with a harmonic mean of 17.7."]}, "run_times": {"this_property": ["r²SCAN single point with band energies, 2 runs (6 atoms, 504 k-points): 21 s (bands at 150 k-points) and 23 s (bands at 320 k-points) on 4 vCPUs (AMD EPYC).", "r²SCAN single point with band energies (6 atoms, 504 k-points, bands at 348 k-points): 12 s on 16 vCPUs (AMD EPYC).", "BoltzTraP2, band interpolation and Boltzmann transport, 2 runs (6 atoms, 6 bands): 8 s (150 irreducible k-points) and 9 s (348 irreducible k-points) on 4 vCPUs (AMD EPYC).", "Together these used 7.3 vCPU-minutes."]}}